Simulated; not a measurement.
{"formula": "Rh2Cm5O12", "space_group": "C2/m", "property": "orbital make-up of the electronic states", "method": {"name": "r²SCAN, with Löwdin's projections of the states", "program": "our DFT code", "known_error": "In our tests on 61 crystals, our DFT code and VASP agreed within 0.05 eV on a centre and 1 point on a share nine times in ten, but another choice of orbitals often changes a share by 10 to 60% of itself, and typically moves a centre by 0.1 eV, or by 0.3 for an early metal's d and 0.7 for a metal's p."}, "notes": ["Our DFT code projects the states on free atoms' orbitals, made orthogonal by Löwdin's method, and our own script averages over energy, so counts and shares are approximate.", "A shell's centre is the mean energy of the middle 80% of its filled states, over all its element's atoms, and its marks are the means around their 10% and 90% points. Its count includes its share of the bonds, so a formally empty shell has one too.", "What a shell has below the lowest energy that is counted, as in the 2s bands of N, O and F, is left out, so its count can be short.", "Energies are from the Fermi level, and states are counted down to −12 eV. A shell may have gaps between its marks, so its centre is a mean and needn't be a level. Weight in a distant band can pull a mark far out, and the centre too.", "In reality the 5f states of Cm are much changed by spin–orbit coupling and by correlation, which are left out, so their figures are only a rough guide.", "Densities of states are of both spins, and are converged to about 5%, except beside narrow peaks and in dips. Those at the Fermi level are averaged over about 0.1 eV, so beside a steep edge they take in its tail.", "The rest of the states lies in shells that aren't named, such as most elements' outer s, or in no orbital, as between the atoms. Most metals' empty p shells aren't projected on, so their neighbours' counts and shares take in part of that weight.", "The d shell of Cm is wide enough to take in part of the neighbours' states, so its weight in the filled states and at the Fermi level can be too high.", "The remaining notes are on the crystal's structure and ground state.", "Nearly all the compounds of Cm from which the hull is built are copies of like elements' compounds, so a missing competing phase is likelier than usual.", "Without a U, r²SCAN can turn an insulating oxide or halide with moments into a metal.", "The magnetic orders were compared without spin–orbit coupling, which is strong on Rh, and can change which is lowest.", "r²SCAN can give a metal moments that are too large, or that the real one lacks, and can choose the wrong order."], "values": {"filled_shells": {"Rh 4d": {"electrons_per_atom": 7.0, "centre_eV": -3.58, "lower_mark_eV": -6.3, "upper_mark_eV": -0.6}, "Cm 6d": {"electrons_per_atom": 1.2, "centre_eV": -3.69, "lower_mark_eV": -5.7, "upper_mark_eV": -1.5}, "Cm 5f": {"electrons_per_atom": 7.0, "centre_eV": -1.58, "lower_mark_eV": -3.0, "upper_mark_eV": -0.8}, "O 2p": {"electrons_per_atom": 4.8, "centre_eV": -3.42, "lower_mark_eV": -5.8, "upper_mark_eV": -1.2}}, "states_at_the_fermi_level_per_eV_per_atom": 0.35, "mean_states_per_eV_per_atom_in_ranges_from_the_fermi_level": {"−1.5 to 0 eV": 1.0, "−0.3 to 0 eV": 0.32, "0 to 0.3 eV": 0.37, "0 to 1.5 eV": 0.1}, "shares_at_the_fermi_level_percent": {"O 2p": 41, "Cm 5f": 28, "Rh 4d": 27, "Cm 6d": 3, "the rest": 2}, "states_at_the_fermi_level_per_eV_per_atom_of_its_element": {"Rh 4d": 0.9, "Cm 6d": 0.034, "Cm 5f": 0.37, "O 2p": 0.23}}, "structure": {"cell": {"a": 12.579, "b": 5.987, "c": 7.37, "beta": 107.01}, "sites": [["Rh", "4g", 0, 0.2458, 0], ["Cm", "2c", 0, 0, 0.5], ["Cm", "4i", 0.3069, 0, 0.6449], ["Cm", "4i", 0.3079, 0, 0.1635], ["O", "4i", -0.0007, 0, 0.1771], ["O", "4i", 0.4994, 0, 0.1831], ["O", "8j", 0.1525, 0.2493, 0.5743], ["O", "8j", 0.1638, 0.2617, 0.0839]], "relaxed_in": "r²SCAN", "starting_structure": "a guess, made by putting other elements into another crystal's structure, with its cell estimated from like compounds, by learned potentials and a fit to DFT's volumes"}, "ground_state": {"method": "r²SCAN", "program": "our DFT code", "energy_above_hull_meV_per_atom": 0, "magnetic_order": "ferrimagnetic"}, "notes_on_the_results": {"notes": ["Within 1.5 eV of the Fermi level the density of states, per eV and atom and averaged over about 0.1 eV, is highest (2.35) at the lower end of that range. Within 1.5 eV of the Fermi level it is lowest (0.000) at +1.25 eV."]}, "run_times": {"this_property": ["Our DFT code, r²SCAN single point with density of states (19 atoms, 245 k-points, 1,440-point k-mesh for the density of states, spin-polarised): 4.2 min on 16 vCPUs (Intel Xeon)."]}}